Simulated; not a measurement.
{"formula": "HfPd4Al3", "space_group": "R-3m", "property": "plasma frequency and Fermi velocity", "method": {"name": "r²SCAN", "program": "The DFT code and BoltzTraP2 26.3.1", "known_error": "In our tests on 28 metals, its plasma frequencies missed the measured ones by 13% in the median and were mostly too high, most of all in the magnets Fe and FeSn, at 1.7 and 2.6 times the measured."}, "notes": ["BoltzTraP2 interpolated the bands from 512 irreducible k-points. The sums over the Fermi surface are at 300 K, without spin–orbit coupling. The plasma frequency is Drude's, unscreened. All electrons are taken to have one mean free path λ, which isn't calculated. Correlations that make electrons heavier are left out."], "caution": "The crystal's structure or ground state is in some doubt; see the notes after the results.", "values": {"plasma_frequency_eV": 5.16, "rms_fermi_velocity_1e5_m_per_s": 5.87, "resistivity_times_mean_free_path_1e-16_ohm_m2": 11.6, "lowest_plasma_frequency_eV": 5.04, "highest_plasma_frequency_eV": 5.21, "resistivity_times_mean_free_path_along_best_axis_1e-16_ohm_m2": 11.4, "resistivity_times_mean_free_path_along_worst_axis_1e-16_ohm_m2": 12.0}, "structure": {"cell": {"a": 4.414, "c": 21.747}, "sites": [["Hf", "3a", 0, 0, 0], ["Pd", "6c", 0, 0, 0.1277], ["Pd", "6c", 0, 0, 0.3816], ["Al", "3b", 0, 0, 0.5], ["Al", "6c", 0, 0, 0.2492]], "relaxed_in": "r²SCAN", "starting_structure": "a guess, made by putting other elements into a known structure and scaling its cell"}, "ground_state": {"method": "r²SCAN", "program": "dft", "energy_above_hull_meV_per_atom": 57, "magnetic_order": "none"}, "notes_on_the_results": {"notes": ["The plasma frequency is 5.21 eV in the ab plane and 5.04 along c, with a root mean square of 5.16. On their own k-mesh, these sums have 0.45 states per eV and atom at the Fermi level.", "The resistivity times λ is 11.4 × 10⁻¹⁶ Ω m² in the ab plane and 12.0 along c, with a harmonic mean of 11.6.", "The remaining notes are on the crystal's structure and ground state.", "The crystal's relaxation moved far from the starting structure."]}, "run_times": {"this_property": ["r²SCAN single point with band energies, 2 runs (8 atoms, 392 k-points): 14 s (bands at 88 k-points) and 17 s (bands at 169 k-points) on 4 vCPUs (AMD EPYC).", "r²SCAN single point with band energies, 3 runs (8 atoms, 392 k-points): from 10 s (bands at 512 k-points) to 13 s (bands at 320 k-points) on 16 vCPUs (AMD EPYC), summing to 35 s.", "BoltzTraP2, band interpolation and Boltzmann transport, 3 runs (8 atoms, 5 bands): from 8 s (88 irreducible k-points) to 8 s (512 irreducible k-points) on 4 vCPUs (AMD EPYC), summing to 24 s.", "Together these used 13 vCPU-minutes."]}}